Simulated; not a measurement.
{"material": "Im-3m Fe(100) on I4mm BaSrTi₂O₆(110) [perovskite (100)]", "family": "metals on semiconductors and insulators", "design": {"substrate": "BaSrTi2O6", "film": "Fe", "fit": 1}, "method": "One abrupt interface between two stoichiometric slabs in vacuum, at 0 K, with the film strained to the substrate. Indices are on the axes of each space group's standard setting. Each crystal was relaxed beforehand in r²SCAN+rVV10 in VASP. The learned potential PET-MAD ranked its faces and endings, and with D3 chose the arrangement, and but for magnetic metals and some other magnets set the film's thinning and inner displacements and each slab's far face, which DFT holds as they are. r²SCAN+rVV10 in our DFT code (PAW, 480 eV, dipole correction) relaxed up to 6 Å on each side of the interface, and the same atoms of each slab alone, for up to three pairs of endings. The values are those of the pair with the highest work of separation less the cost of its two cuts, which is the potential's less what the bare slabs gain in DFT. Band edges are those of the unstrained bulk crystals in HSE06, plus any spin–orbit shift from r²SCAN in VASP, lined up by the atoms' potentials in each slab's middle, and followed to the interface along any field there.", "check_against_measurements": {"summary": "The barriers were compared with published measurements on 249 pairs, whatever face was measured and with a pair's two barriers related by its measured gap, and were 0.45 eV off for electrons and 0.53 for holes (root mean square), with the largest misses on wide gaps. Their differences between two substrates under one metal beat predicting none, though for electrons only narrowly without the gaps of over 5 eV, but those between two metals on one substrate didn't: they were 0.44 eV off against 0.38, though 70% of those measured at 0.2 eV or more had the right sign. The works were compared with those of 62 pairs, mostly from liquid drops on ceramics or glass and then raised by 28% (the median by which the solid metals' calculated surface energies exceed their liquids' measured surface tensions), and were 0.76 J/m² too high on average, most of all on nitrides, SiC and diamond, and their differences were worse than predicting none (1.04 against 0.54 J/m²). The dipole is unchecked. Where two metals' barriers were calculated to differ by 0.65 eV or more, the measured difference was typically a third of that, so a ranking of metals is the calculation's, and may not hold in real contacts. The 25 electron barriers that were calculated at 0.6 eV or less, with 1.5 eV or more for holes, were 0.5 eV too low on average. About a fifth of the library was added after this comparison: most of its magnets, ordered alloys and semimetals, every crystal of over 24 atoms, and those with Pr, Nd or a noble gas. Eleven electron barriers with those metals, seven of them Cr's, were then 0.77 eV off, or 0.43 without Cr on BN, which was 2.2 eV too low. Three more were stopped unfinished.", "properties": {"electron barrier": {"bar": "missed, with an error in a change of substrate of 0.63 eV, against a bar of 0.40 and 1.31 for predicting no change", "least_change_taken_as_resolved": "0.65 eV"}, "hole barrier": {"bar": "missed, with an error in a change of substrate of 0.80 eV, against a bar of 0.40 and 1.71 for predicting no change", "least_change_taken_as_resolved": "0.8 eV"}}, "failed": {"a barrier's change between two metals on one substrate": "an error of 0.44 eV, against a bar of 0.40 and 0.38 for predicting no change", "work of separation": "an error in a change of 1.04 J/m², against a bar of 0.45 and 0.54 for predicting no change"}}, "known_limit": "Against measurements of liquid metals on crystals with a gap, this method's works of separation did worse than predicting no change. They are those of ideal, clean faces, and can be many times the measured ones, above all on diamond, SiC and nitrides. Our DFT code often warns that a k-mesh, which is shifted off Γ, lacks the crystal's symmetry. For 107 bulk crystals with that warning, the HSE06 gaps were within 0.1 eV of VASP's. Its effect on the slabs is untested.", "warnings": ["BaSrTi₂O₆ is a small ordered cell, which stands for a crystal whose mixed atoms are usually disordered. Its gap and band edges may differ from a random one's by a few tenths of an eV.", "Nothing tests how far the two crystals would react in time, or whether this interface could be grown. Other faces, endings or oxygen contents can give very different values."], "substrate": {"formula": "BaSrTi2O6", "space_group": "I4mm", "lattice_lengths_A": [5.577, 5.577, 7.928], "face": "(110)", "cells_in_the_ending": 1, "outer_planes_before_relaxing": "Ti₂O₄, BaSrO₂ at 2.0 Å", "on_the_relaxed_bare_face": "each element's outermost atom lies at a depth of 0.0 Å for O, 0.1 Å for Ti, 1.8 Å for Sr and 1.9 Å for Ba", "hse06_gap_eV": 3.31, "r2scan_rvv10_gap_without_spin_orbit_coupling_eV": 2.23, "spin_orbit_coupling_included": true, "bare_ionisation_energy_eV": 7.32, "bare_electron_affinity_eV": 4.01}, "film": {"formula": "Fe", "space_group": "Im-3m", "lattice_lengths_A": [2.855, 2.855, 2.855], "face": "(100)", "cells_in_the_ending": 1, "outer_planes_before_relaxing": "Fe, Fe at 1.4 Å, Fe at 2.9 Å", "note": "The lattice lengths are the unstrained crystal's, and the bare levels the strained film's.", "bare_work_function_eV": 3.88}, "fit": "4 cells of Fe(100) on 1 of BaSrTi₂O₆(110), with [010] along [1-11], in 31.3 Å² and 86 atoms; the film is strained by −1.8% and −2.3% in the plane and +2.3% along its normal", "values": {"electron_barrier_eV": 0.73, "hole_barrier_eV": 2.57, "work_of_separation_J_per_m2": 2.83, "shortest_distance_across_A": 1.92, "interface_dipole_eV": -0.87}, "standard_errors": {}, "definitions": {"electron_barrier_eV": "The substrate's conduction edge less the Fermi level.", "hole_barrier_eV": "The Fermi level less the substrate's valence edge.", "work_of_separation_J_per_m2": "The energy to part the interface into two relaxed slabs, with the film still strained.", "shortest_distance_across_A": "The shortest distance between an atom of the substrate and one of the film.", "interface_dipole_eV": "How far joining raises the film's levels against the substrate's, from where a common vacuum level puts them."}, "search": ["the learned potential PET-MAD, with D3's dispersion, relaxed 32 placings of 2 pairs of endings, and has a work of separation of 4.69 J/m² for this one", "BaSrTi₂O₆ ends, before relaxing and in one cell of its face, in Ti₂O₄, BaSrO₂ at 2.0 Å", "BaSrTi₂O₆'s indices are on its ordered cell's axes, and its (110) is the (100) face of its parent perovskite", "the potential has no spin, and was given Cr in place of Fe", "in the search, ferromagnetic Fe kept its bulk's structure throughout"], "other_endings": [], "bonding": "shortest distance across 1.92 Å (Fe–O, the film's atom first); contacts within 1.17 times their covalent radii and 0.7 Å of both atoms' shortest: Fe–O 12.8 per nm² at 1.92 Å, Fe–Ti 6.4 per nm² at 3.36 Å", "structure": {"cell_A": [[5.592, 0.0, 0.0], [-0.029, 5.591, 0.0], [0.0, 0.0, 44.8]], "symbols": "Ba Sr O O O Ti Ti O O O Ba Sr O O O Ti Ti O O O Ba Sr O O O Ti Ti O O O Ba Sr O O O Ti Ti O O O Ba Sr O O O Ti Ti O O O Fe Fe Fe Fe Fe Fe Fe Fe Fe Fe Fe Fe Fe Fe Fe Fe Fe Fe Fe Fe Fe Fe Fe Fe Fe Fe Fe Fe Fe Fe Fe Fe Fe Fe Fe Fe", "substrate_atoms": 50, "positions_from_the_learned_potential_A": [[2.77, 2.82, 6.76], [0.0, 0.01, 7.04], [2.72, 0.03, 6.77], [5.54, 2.87, 6.77], [1.34, 4.23, 8.71], [2.79, 0.01, 8.67], [-0.01, 2.8, 8.67], [4.12, 4.24, 8.69], [1.35, 1.45, 8.69], [4.15, 1.43, 8.68], [5.57, 0.02, 10.72], [2.78, 2.81, 10.72], [5.51, 2.84, 10.7], [2.75, 0.06, 10.7], [4.13, 1.45, 12.65], [-0.01, 2.79, 12.65], [2.77, 5.59, 12.65], [1.33, 1.46, 12.65], [4.11, 4.25, 12.65], [1.32, 4.25, 12.66], [2.76, 2.82, 14.62], [5.58, 0.01, 14.62], [2.74, 0.05, 14.62], [5.53, 2.85, 14.62], [1.32, 4.25, 16.59], [2.77, 5.59, 16.6], [-0.01, 2.79, 16.6], [4.11, 4.25, 16.6], [1.33, 1.46, 16.6], [4.13, 1.45, 16.6], [5.57, 0.02, 18.57], [2.77, 2.8, 18.57], [5.52, 2.84, 18.57], [2.75, 0.06, 18.57], [4.14, 1.45, 20.54], [5.56, 2.8, 20.51], [2.78, 0.01, 20.51], [1.33, 1.45, 20.55], [4.12, 4.25, 20.55], [1.34, 4.24, 20.55], [2.75, 2.83, 22.49], [5.56, 0.03, 22.46], [2.75, 0.04, 22.5], [5.54, 2.84, 22.51], [1.33, 4.25, 24.48], [2.76, 0.04, 24.46], [5.54, 2.84, 24.46], [4.15, 4.25, 24.49], [1.33, 1.42, 24.49], [4.17, 1.42, 24.48], [1.34, 4.24, 38.04], [2.74, 2.84, 36.58], [1.34, 4.24, 35.12], [2.74, 2.84, 33.66], [1.34, 4.24, 32.2], [2.74, 2.84, 30.74], [1.34, 4.24, 29.28], [2.74, 2.84, 27.82], [1.34, 4.24, 26.36], [4.13, 4.24, 38.04], [5.54, 2.84, 36.58], [4.13, 4.24, 35.12], [5.54, 2.84, 33.66], [4.13, 4.24, 32.2], [5.54, 2.84, 30.74], [4.13, 4.24, 29.28], [5.54, 2.84, 27.82], [4.13, 4.24, 26.36], [1.35, 1.44, 38.04], [2.76, 0.04, 36.58], [1.35, 1.44, 35.12], [2.76, 0.04, 33.66], [1.35, 1.44, 32.2], [2.76, 0.04, 30.74], [1.35, 1.44, 29.28], [2.76, 0.04, 27.82], [1.35, 1.44, 26.36], [4.15, 1.44, 38.04], [5.55, 0.04, 36.58], [4.15, 1.44, 35.12], [5.55, 0.04, 33.66], [4.15, 1.44, 32.2], [5.55, 0.04, 30.74], [4.15, 1.44, 29.28], [5.55, 0.04, 27.82], [4.15, 1.44, 26.36]], "relaxed_positions_A": [[2.77, 2.82, 6.76], [0.0, 0.01, 7.04], [2.72, 0.03, 6.77], [5.54, 2.87, 6.77], [1.34, 4.23, 8.71], [2.79, 0.01, 8.67], [-0.01, 2.8, 8.67], [4.12, 4.24, 8.69], [1.35, 1.45, 8.69], [4.15, 1.43, 8.68], [5.57, 0.02, 10.72], [2.78, 2.81, 10.72], [5.51, 2.84, 10.7], [2.75, 0.06, 10.7], [4.13, 1.45, 12.65], [-0.01, 2.79, 12.65], [2.77, 5.59, 12.65], [1.33, 1.46, 12.65], [4.11, 4.25, 12.65], [1.32, 4.25, 12.66], [2.76, 2.82, 14.62], [5.58, 0.01, 14.62], [2.74, 0.05, 14.62], [5.53, 2.85, 14.62], [1.32, 4.25, 16.59], [2.77, 5.59, 16.6], [-0.01, 2.79, 16.6], [4.11, 4.25, 16.6], [1.33, 1.46, 16.6], [4.13, 1.45, 16.6], [5.57, 0.02, 18.57], [2.77, 2.8, 18.57], [5.52, 2.84, 18.57], [2.75, 0.06, 18.57], [4.14, 1.45, 20.54], [5.57, 2.8, 20.53], [2.79, 0.0, 20.53], [1.33, 1.46, 20.54], [4.12, 4.25, 20.54], [1.33, 4.25, 20.54], [2.75, 2.83, 22.5], [5.56, 0.03, 22.49], [2.75, 0.04, 22.5], [5.53, 2.84, 22.5], [1.33, 4.25, 24.47], [2.76, 0.04, 24.45], [5.54, 2.84, 24.45], [4.15, 4.25, 24.47], [1.34, 1.42, 24.47], [4.16, 1.42, 24.47], [1.34, 4.23, 38.07], [2.74, 2.84, 36.61], [1.34, 4.23, 35.15], [2.74, 2.84, 33.69], [1.34, 4.23, 32.23], [2.74, 2.84, 30.77], [1.34, 4.23, 29.29], [2.74, 2.84, 27.88], [1.34, 4.23, 26.39], [4.13, 4.23, 38.07], [5.54, 2.84, 36.61], [4.13, 4.23, 35.15], [5.54, 2.84, 33.69], [4.13, 4.23, 32.23], [5.54, 2.84, 30.77], [4.13, 4.23, 29.29], [5.54, 2.84, 27.81], [4.13, 4.23, 26.39], [1.35, 1.44, 38.07], [2.76, 0.04, 36.61], [1.35, 1.44, 35.15], [2.76, 0.04, 33.69], [1.35, 1.44, 32.23], [2.76, 0.04, 30.77], [1.35, 1.44, 29.29], [2.76, 0.04, 27.81], [1.35, 1.44, 26.38], [4.15, 1.44, 38.07], [5.55, 0.04, 36.61], [4.15, 1.44, 35.15], [5.55, 0.04, 33.69], [4.15, 1.44, 32.23], [5.55, 0.04, 30.77], [4.15, 1.44, 29.29], [5.55, 0.04, 27.88], [4.15, 1.44, 26.39]], "largest_force_eV_per_A": 0.04}, "run_times": ["structure search with the learned potential PET-MAD and D3 (86 atoms): 114 s on 16 vCPUs (AMD EPYC).", "r²SCAN+rVV10 potentials and edges of a bulk crystal in our DFT code (10 atoms): 10 s on 16 vCPUs (AMD EPYC).", "HSE06 band edges of a bulk crystal in our DFT code (10 atoms): 11 s on 16 vCPUs (AMD EPYC).", "r²SCAN+rVV10 relaxation of a slab in our DFT code, 3 runs (36 to 86 atoms): 66 to 870 s each on 16 vCPUs (AMD EPYC, Intel Xeon).", "r²SCAN+rVV10 single point of a slab in our DFT code, 3 runs (36 to 86 atoms): 74 to 512 s each on 16 vCPUs (Intel Xeon)."]}